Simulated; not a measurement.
{"material": "Pnnm CuSe₂(101) on P4/nmm PrSF(001)", "family": "metals on semiconductors and insulators", "design": {"substrate": "PrSF", "film": "CuSe2", "fit": 1}, "method": "One abrupt interface between two stoichiometric slabs in vacuum, at 0 K, with the film strained to the substrate. Indices are on the axes of each space group's standard setting. Each crystal was relaxed beforehand in r²SCAN+rVV10 in VASP. The learned potential PET-MAD ranked its faces and endings, and with D3 chose the arrangement, and but for magnetic metals and some other magnets set the film's thinning and inner displacements and each slab's far face, which DFT holds as they are. r²SCAN+rVV10 in our DFT code (PAW, 480 eV, dipole correction) relaxed up to 6 Å on each side of the interface, and the same atoms of each slab alone, for up to three pairs of endings. The values are those of the pair with the highest work of separation less the cost of its two cuts, which is the potential's less what the bare slabs gain in DFT. Band edges are those of the unstrained bulk crystals in HSE06, plus any spin–orbit shift from r²SCAN in VASP, lined up by the atoms' potentials in each slab's middle, and followed to the interface along any field there.", "check_against_measurements": {"summary": "The barriers were compared with published measurements on 249 pairs, whatever face was measured and with a pair's two barriers related by its measured gap, and were 0.45 eV off for electrons and 0.53 for holes (root mean square), with the largest misses on wide gaps. Their differences between two substrates under one metal beat predicting none, though for electrons only narrowly without the gaps of over 5 eV, but those between two metals on one substrate didn't: they were 0.44 eV off against 0.38, though 70% of those measured at 0.2 eV or more had the right sign. The works were compared with those of 62 pairs, mostly from liquid drops on ceramics or glass and then raised by 28% (the median by which the solid metals' calculated surface energies exceed their liquids' measured surface tensions), and were 0.76 J/m² too high on average, most of all on nitrides, SiC and diamond, and their differences were worse than predicting none (1.04 against 0.54 J/m²). The dipole is unchecked. Where two metals' barriers were calculated to differ by 0.65 eV or more, the measured difference was typically a third of that, so a ranking of metals is the calculation's, and may not hold in real contacts. The 25 electron barriers that were calculated at 0.6 eV or less, with 1.5 eV or more for holes, were 0.5 eV too low on average. About a fifth of the library was added after this comparison: most of its magnets, ordered alloys and semimetals, every crystal of over 24 atoms, and those with Pr, Nd or a noble gas. Eleven electron barriers with those metals, seven of them Cr's, were then 0.77 eV off, or 0.43 without Cr on BN, which was 2.2 eV too low. Three more were stopped unfinished.", "properties": {"electron barrier": {"bar": "missed, with an error in a change of substrate of 0.63 eV, against a bar of 0.40 and 1.31 for predicting no change", "least_change_taken_as_resolved": "0.65 eV"}, "hole barrier": {"bar": "missed, with an error in a change of substrate of 0.80 eV, against a bar of 0.40 and 1.71 for predicting no change", "least_change_taken_as_resolved": "0.8 eV"}}, "failed": {"a barrier's change between two metals on one substrate": "an error of 0.44 eV, against a bar of 0.40 and 0.38 for predicting no change", "work of separation": "an error in a change of 1.04 J/m², against a bar of 0.45 and 0.54 for predicting no change"}}, "known_limit": "Against measurements of liquid metals on crystals with a gap, this method's works of separation did worse than predicting no change. They are those of ideal, clean faces, and can be many times the measured ones, above all on diamond, SiC and nitrides.", "warnings": ["The 4f electrons of Pr are held in the core, as for a trivalent atom, by pslibrary's PAW files with an added f projector that was set by agreement with VASP.", "In real PrSF, 4f levels can lie inside this gap, which may then be narrower, and neither code has them.", "Nothing tests how far the two crystals would react in time, or whether this interface could be grown. Other faces, endings or oxygen contents can give very different values."], "substrate": {"formula": "PrSF", "space_group": "P4/nmm", "lattice_lengths_A": [3.972, 3.972, 6.928], "face": "(001)", "cells_in_the_ending": 1, "outer_planes_before_relaxing": "S, Pr at 0.8 Å, F₂ at 2.4 Å", "on_the_relaxed_bare_face": "each element's outermost atom lies at a depth of 0.0 Å for S, 0.9 Å for Pr and 2.5 Å for F", "hse06_gap_eV": 2.08, "r2scan_rvv10_gap_without_spin_orbit_coupling_eV": 1.63, "spin_orbit_coupling_included": true, "bare_ionisation_energy_eV": 6.92, "bare_electron_affinity_eV": 4.84}, "film": {"formula": "CuSe2", "space_group": "Pnnm", "lattice_lengths_A": [5.006, 6.195, 3.737], "face": "(101)", "cells_in_the_ending": 1, "outer_planes_before_relaxing": "Se₂, Cu₂ at 0.6 Å, Se₂ at 1.1 Å, Se₂ at 3.0 Å", "on_the_relaxed_bare_face": "each element's outermost atom lies at a depth of 0.0 Å for Se and 0.7 Å for Cu", "note": "The lattice lengths are the unstrained crystal's, and the bare levels the strained film's.", "bare_work_function_eV": 5.28}, "fit": "2 cells of CuSe₂(101) on 5 of PrSF(001), with [11-1] along [120], in 78.9 Å² and 138 atoms; the film is strained by +1.4% and +0.5% in the plane and −1.0% along its normal", "values": {"electron_barrier_eV": 0.65, "hole_barrier_eV": 1.42, "work_of_separation_J_per_m2": 0.33, "shortest_distance_across_A": 3.2, "interface_dipole_eV": -0.22}, "standard_errors": {}, "definitions": {"electron_barrier_eV": "The substrate's conduction edge less the Fermi level.", "hole_barrier_eV": "The Fermi level less the substrate's valence edge.", "work_of_separation_J_per_m2": "The energy to part the interface into two relaxed slabs, with the film still strained.", "shortest_distance_across_A": "The shortest distance between an atom of the substrate and one of the film.", "interface_dipole_eV": "How far joining raises the film's levels against the substrate's, from where a common vacuum level puts them."}, "search": ["the learned potential PET-MAD, with D3's dispersion, relaxed 32 placings, and has a work of separation of 0.38 J/m² for this one", "PrSF ends, before relaxing and in one cell of its face, in S, Pr at 0.8 Å, F₂ at 2.4 Å", "CuSe₂ ends, before relaxing and in one cell of its face, in Se₂, Cu₂ at 0.6 Å, Se₂ at 1.1 Å, Se₂ at 3.0 Å", "the potential has no spin, and was given La in place of Pr"], "other_endings": [], "bonding": "shortest distance across 3.20 Å (Se–S, the film's atom first); contacts within 1.17 times their covalent radii and 0.7 Å of both atoms' shortest: Se–Pr 2.5 per nm² at 3.40–3.57 Å", "structure": {"cell_A": [[3.972, 7.944, 0.0], [-7.944, 3.972, 0.0], [0.0, 0.0, 44.8]], "symbols": "S Pr F F Pr S S Pr F F Pr S S Pr F F Pr S S Pr F F Pr S S Pr F F Pr S S Pr F F Pr S S Pr F F Pr S S Pr F F Pr S S Pr F F Pr S S Pr F F Pr S S Pr F F Pr S S Pr F F Pr S S Pr F F Pr S S Pr F F Pr S S Pr F F Pr S Se Se Cu Cu Se Se Se Se Cu Cu Se Se Se Se Cu Cu Se Se Se Se Cu Cu Se Se Se Se Cu Cu Se Se Se Se Cu Cu Se Se Se Se Cu Cu Se Se Se Se Cu Cu Se Se", "substrate_atoms": 90, "positions_from_the_learned_potential_A": [[-1.98, 3.97, 6.58], [-3.97, 5.95, 7.51], [-3.97, 3.97, 9.15], [-1.98, 5.95, 9.15], [-1.99, 3.97, 10.78], [-3.97, 5.96, 11.65], [-1.99, 3.97, 13.72], [-3.97, 5.96, 14.56], [-3.97, 3.97, 16.15], [-1.99, 5.96, 16.15], [-1.99, 3.97, 17.73], [-3.97, 5.96, 18.57], [-1.99, 3.97, 20.65], [-3.97, 5.96, 21.52], [-3.97, 3.99, 23.13], [-1.97, 5.96, 23.17], [-2.0, 3.98, 24.81], [-4.05, 5.99, 25.57], [-1.98, 7.94, 6.58], [-3.97, 9.92, 7.51], [-3.97, 7.94, 9.15], [-1.98, 9.93, 9.15], [-1.99, 7.94, 10.78], [-3.97, 9.93, 11.65], [-1.99, 7.94, 13.72], [-3.97, 9.93, 14.56], [-3.97, 7.94, 16.15], [-1.99, 9.93, 16.15], [-1.99, 7.94, 17.73], [-3.97, 9.93, 18.57], [-1.99, 7.94, 20.65], [-3.97, 9.92, 21.52], [-3.97, 7.94, 23.12], [-1.97, 9.92, 23.13], [-1.95, 7.96, 24.81], [-3.91, 9.87, 25.66], [-5.95, 3.97, 6.58], [0.01, 1.98, 7.51], [-3.97, 11.91, 9.15], [-5.95, 5.95, 9.15], [-5.96, 3.97, 10.78], [0.0, 1.99, 11.65], [-5.96, 3.97, 13.72], [0.0, 1.99, 14.56], [0.0, 0.0, 16.15], [-5.96, 5.96, 16.15], [-5.96, 3.97, 17.73], [0.0, 1.99, 18.57], [-5.96, 3.97, 20.65], [-0.01, 1.99, 21.53], [-3.97, 11.88, 23.14], [-5.98, 5.95, 23.12], [-5.97, 3.95, 24.73], [-0.06, 1.96, 25.58], [-5.95, 7.94, 6.58], [0.01, 5.95, 7.51], [0.01, 3.97, 9.15], [1.99, 5.95, 9.15], [-5.96, 7.94, 10.78], [0.0, 5.96, 11.65], [1.99, 3.97, 13.72], [0.0, 5.96, 14.56], [0.0, 3.97, 16.15], [1.99, 5.96, 16.15], [1.99, 3.97, 17.73], [0.0, 5.96, 18.57], [1.99, 3.97, 20.65], [0.0, 5.96, 21.53], [0.0, 3.98, 23.15], [1.99, 5.95, 23.16], [1.98, 3.98, 24.79], [0.04, 5.93, 25.74], [1.99, 7.94, 6.58], [0.01, 9.92, 7.51], [0.01, 7.94, 9.15], [-1.98, 1.98, 9.15], [1.99, 7.94, 10.78], [-3.97, 1.99, 11.65], [1.99, 7.94, 13.72], [-3.97, 1.99, 14.56], [0.0, 7.94, 16.15], [-1.99, 1.99, 16.15], [1.99, 7.94, 17.73], [-3.97, 1.99, 18.57], [1.99, 7.94, 20.65], [0.01, 9.93, 21.53], [0.01, 7.93, 23.17], [-2.0, 1.98, 23.12], [2.01, 7.93, 24.82], [-3.95, 2.06, 25.63], [-0.11, 3.36, 38.22], [-3.61, 3.93, 38.22], [-5.99, 3.77, 37.47], [-2.1, 2.05, 37.47], [-0.15, 8.4, 37.25], [3.35, 7.82, 37.24], [-2.2, 2.67, 35.12], [-5.7, 3.22, 35.12], [-2.25, 5.23, 34.73], [-0.22, 9.1, 34.74], [-0.29, 1.74, 34.12], [1.23, 7.1, 34.12], [-0.3, 9.9, 32.31], [-1.86, 4.54, 32.27], [-4.33, 4.39, 31.63], [-0.36, 2.53, 31.66], [1.55, 9.02, 31.18], [-6.82, 4.44, 31.22], [-0.26, 3.31, 29.24], [-4.04, 3.6, 29.12], [-6.63, 4.14, 28.83], [0.99, 9.38, 28.84], [-0.91, 7.98, 28.07], [2.81, 7.97, 28.08], [-2.1, 9.32, 38.22], [2.35, 5.91, 38.22], [-0.03, 5.76, 37.47], [-4.09, 8.01, 37.47], [-6.11, 6.41, 37.25], [-2.61, 5.83, 37.24], [-4.19, 8.63, 35.12], [0.26, 5.21, 35.12], [-4.23, 11.18, 34.73], [-6.18, 7.11, 34.74], [-2.28, 7.7, 34.12], [-4.73, 5.11, 34.12], [1.7, 3.92, 32.27], [-3.84, 10.51, 32.26], [1.64, 6.49, 31.67], [-2.36, 8.49, 31.7], [-4.37, 6.95, 31.24], [-0.89, 6.42, 31.28], [-2.54, 9.18, 29.29], [1.94, 6.02, 29.19], [-0.48, 5.68, 28.94], [-4.59, 8.04, 29.09], [-6.21, 6.55, 28.22], [-2.64, 5.09, 27.99]], "relaxed_positions_A": [[-1.98, 3.97, 6.58], [-3.97, 5.95, 7.51], [-3.97, 3.97, 9.15], [-1.98, 5.95, 9.15], [-1.99, 3.97, 10.78], [-3.97, 5.96, 11.65], [-1.99, 3.97, 13.72], [-3.97, 5.96, 14.56], [-3.97, 3.97, 16.15], [-1.99, 5.96, 16.15], [-1.99, 3.97, 17.73], [-3.97, 5.96, 18.57], [-1.99, 3.97, 20.65], [-3.96, 5.96, 21.5], [-3.96, 3.97, 23.03], [-1.95, 5.97, 23.09], [-1.97, 3.96, 24.6], [-4.01, 5.94, 25.45], [-1.98, 7.94, 6.58], [-3.97, 9.92, 7.51], [-3.97, 7.94, 9.15], [-1.98, 9.93, 9.15], [-1.99, 7.94, 10.78], [-3.97, 9.93, 11.65], [-1.99, 7.94, 13.72], [-3.97, 9.93, 14.56], [-3.97, 7.94, 16.15], [-1.99, 9.93, 16.15], [-1.99, 7.94, 17.73], [-3.97, 9.93, 18.57], [-1.99, 7.94, 20.65], [-3.97, 9.92, 21.5], [-3.96, 7.95, 23.06], [-1.95, 9.9, 23.08], [-1.94, 7.94, 24.73], [-3.9, 9.86, 25.59], [-5.95, 3.97, 6.58], [0.01, 1.98, 7.51], [-3.97, 11.91, 9.15], [-5.95, 5.95, 9.15], [-5.96, 3.97, 10.78], [0.0, 1.99, 11.65], [-5.96, 3.97, 13.72], [0.0, 1.99, 14.56], [0.0, 0.0, 16.15], [-5.96, 5.96, 16.15], [-5.96, 3.97, 17.73], [0.0, 1.99, 18.57], [-5.96, 3.97, 20.65], [-0.0, 1.98, 21.5], [-3.98, 11.87, 23.07], [-5.97, 5.95, 23.04], [-5.95, 3.95, 24.6], [-0.02, 1.95, 25.45], [-5.95, 7.94, 6.58], [0.01, 5.95, 7.51], [0.01, 3.97, 9.15], [1.99, 5.95, 9.15], [-5.96, 7.94, 10.78], [0.0, 5.96, 11.65], [1.99, 3.97, 13.72], [0.0, 5.96, 14.56], [0.0, 3.97, 16.15], [1.99, 5.96, 16.15], [1.99, 3.97, 17.73], [0.0, 5.96, 18.57], [1.99, 3.97, 20.65], [0.01, 5.96, 21.5], [0.02, 3.99, 23.07], [1.99, 5.95, 23.11], [2.0, 3.96, 24.66], [0.02, 5.89, 25.68], [1.99, 7.94, 6.58], [0.01, 9.92, 7.51], [0.01, 7.94, 9.15], [-1.98, 1.98, 9.15], [1.99, 7.94, 10.78], [-3.97, 1.99, 11.65], [1.99, 7.94, 13.72], [-3.97, 1.99, 14.56], [0.0, 7.94, 16.15], [-1.99, 1.99, 16.15], [1.99, 7.94, 17.73], [-3.97, 1.99, 18.57], [1.99, 7.94, 20.65], [0.01, 9.92, 21.5], [0.02, 7.92, 23.13], [-1.99, 1.97, 23.05], [2.02, 7.91, 24.74], [-3.9, 2.07, 25.55], [-0.31, 3.43, 38.22], [-3.81, 3.99, 38.22], [-6.19, 3.84, 37.47], [-2.31, 2.12, 37.46], [-0.35, 8.46, 37.24], [3.15, 7.89, 37.24], [-2.4, 2.74, 35.12], [-5.9, 3.29, 35.11], [-2.45, 5.29, 34.73], [-0.43, 9.17, 34.74], [-0.49, 1.81, 34.12], [1.03, 7.17, 34.12], [-0.47, 9.95, 32.32], [-2.02, 4.63, 32.3], [-4.51, 4.46, 31.67], [-0.55, 2.62, 31.62], [1.4, 9.09, 31.21], [-7.0, 4.5, 31.25], [-0.53, 3.38, 29.14], [-4.12, 3.84, 29.21], [-6.82, 4.03, 28.88], [1.13, 9.65, 28.82], [-0.89, 8.23, 28.13], [2.7, 7.93, 28.07], [-2.3, 9.38, 38.22], [2.14, 5.98, 38.22], [-0.23, 5.83, 37.47], [-4.29, 8.07, 37.46], [-6.31, 6.47, 37.24], [-2.81, 5.9, 37.24], [-4.39, 8.69, 35.12], [0.06, 5.27, 35.11], [-4.43, 11.25, 34.73], [-6.38, 7.18, 34.74], [-2.48, 7.77, 34.12], [-4.93, 5.18, 34.12], [1.48, 3.99, 32.3], [-4.02, 10.59, 32.3], [1.49, 6.54, 31.65], [-2.52, 8.58, 31.69], [-4.55, 7.06, 31.33], [-1.03, 6.48, 31.29], [-2.68, 9.3, 29.26], [1.81, 5.98, 29.15], [-0.64, 5.85, 28.85], [-4.62, 7.83, 28.99], [-6.46, 6.47, 28.29], [-3.05, 5.8, 28.5]], "largest_force_eV_per_A": 0.056}, "run_times": ["structure search with the learned potential PET-MAD and D3 (138 atoms): 158 s on 16 vCPUs (Intel Xeon).", "r²SCAN+rVV10 potentials and edges of a bulk crystal in our DFT code (6 atoms): 6 s on 16 vCPUs (Intel Xeon).", "HSE06 band edges of a bulk crystal in our DFT code (6 atoms): 21 s on 16 vCPUs (Intel Xeon).", "r²SCAN+rVV10 relaxation of a slab in our DFT code, 3 runs (48 to 138 atoms): 54 to 1,267 s each on 16 vCPUs (AMD EPYC, Intel Xeon).", "r²SCAN+rVV10 single point of a slab in our DFT code, 3 runs (48 to 138 atoms): 44 to 522 s each on 16 vCPUs (AMD EPYC, Intel Xeon)."]}